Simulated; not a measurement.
{"fragment": "H", "formula": "H", "covered_by": "O*, about 10.4 a nm²", "face": "NiSi₂(111)", "about": "Part of a network of reactions for the thermal atomic layer deposition of NiSi2 on itself. The slab was cut from the crystal at rev-vdW-DF2's lattice (a = 5.437 Å), and is 10.9 Å thick, with its lowest 50% of atoms held and Si outermost. In rev-vdW-DF2 it had the lowest surface energy of 18 endings of 9 low-index faces that aren't polar, each in its smallest cell, at chemical potentials midway between those of the film's equilibria with its two neighbouring solids. In rev-vdW-DF2's tests of this slab with Cl, CO and an adatom, a finer k-mesh than the energies' moved an energy of adsorption by up to 0.02 eV (2.5%), a wider cell (where the site was the same) by 0.009 eV (1.1%), and more held layers by 0.01 eV (1.2%), where the percentages are of those energies' mean size.", "method": "Plane-wave PAW DFT. rev-vdW-DF2 made the structures and vibrations, from starts that learned potentials proposed, and r²SCAN+rVV10, optB88-vdW and RPBE are single points on those structures. optB88-vdW is close kin to rev-vdW-DF2, so their agreement shows little. RPBE has no dispersion, so it binds large fragments too weakly, to the slab and to each other. A star marks what is adsorbed. Energies are electronic, with no zero-point energy unless they say so. PET-MAD ran with D3 dispersion.", "no_result": "In DFT no start left it on the surface with the layer and the slab whole, and with no bond to a spectator that would count here as another species. That doesn't show that it can't bind.", "run_times": ["a search for a fragment's layers with the learned potential PET-MAD (126 atoms): 10,019 s on 16 vCPUs (AMD EPYC).", "anneals by molecular dynamics, and relaxations with a learned potential, and not DFT (120 atoms): 49 s on one shared H100.", "relaxations with a learned potential, and not DFT, 2 runs (120 to 121 atoms): 1 to 3 s each on one shared H100.", "rev-vdW-DF2 relaxation of a slab, 4 runs (120 to 121 atoms): 119 to 372 s each on 16 vCPUs (AMD EPYC, Intel Xeon).", "rev-vdW-DF2 single point on a slab, with a search for lower electronic states, 2 runs (120 atoms): 119 to 464 s each on 16 vCPUs (AMD EPYC, Intel Xeon).", "a search for a fragment's poses with the learned potential PET-MAD (109 atoms): 85 s on 16 vCPUs (AMD EPYC).", "a search for a fragment's poses among spectators with the learned potential PET-MAD (121 atoms): 1,378 s on 16 vCPUs (Intel Xeon).", "r²SCAN+rVV10 single point on a slab, with a search for lower electronic states (120 atoms): 246 s on 16 vCPUs (AMD EPYC).", "optB88-vdW single point on a slab, with a search for lower electronic states (120 atoms): 103 s on 16 vCPUs (AMD EPYC).", "RPBE single point on a slab, with a search for lower electronic states (120 atoms): 65 s on 16 vCPUs (AMD EPYC)."]}